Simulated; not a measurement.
{"series": "Reactions of SiHBr3 in the gas: exchange at Si–Br", "what_changes": "the other molecule", "about": "These values are gathered from the members' own records, and the series may have further members that aren't given here. A pair of members is compared in the methods that have both. The methods disagree on it if two put it in opposite orders, each by more than any stated margin, and it's otherwise too close to tell if one is within that margin. Signs are counted likewise. A percentage is null where the mean size is within the margin. Agreement between methods doesn't show that they're right.", "quantities": [{"quantity": "the reaction's enthalpy at 298 K, in kJ/mol", "methods_and_checks": ["Single points in def2-TZVPD in PySCF, on ωB97X-D3(BJ) structures (or in a few cases ωB97X-V's) that the learned potential OrbMol-v2 proposed, with harmonic thermal terms. Each is one reaction of free molecules in the gas, which was listed by rule, and the pair may react faster in another way. Against measurements on small molecules, ωB97M-V missed three of our five marks. Its reaction enthalpies are off by 7 kJ/mol on average (8%) in 27 cases with no transition metal, which passed, and by 20 (24%) in 14 with one, which missed. Its 16 rates of abstraction are off threefold on average, which passed. Its 12 other rates are off twentyfold, and their changes between like cases by 106%, which missed. The worst are its only two of transition metals: Ti(NMe2)4 with NH3 is ten million times too slow, for no known reason, and Fe(CO)4 with H2, which changes spin, 20,000 times too fast. Its 20 activation energies are off by 7 kJ/mol (42%), which missed. In that order CCSD(T), which lacks that Ti case, is off by 6%, 16%, elevenfold, eightfold and 21%. Four more cases have no calculated rate. Nearly all the rates are of silanes and germanes, and none is of Mo, W, Ru, Rh or Ir, nor of an exchange between centres, a silylation, an addition to an oxo or a transfer of O."], "members": [{"member": "SiHBr3 + AlH3 → SiH2Br2 + AlH2Br", "note": "Its own record has doubts.", "ωB97M-V": -75.6, "PW6B95-D3(BJ)": -75.9, "PBE0-D3(BJ)": -75.4, "r²SCAN-D4": -78.2}, {"member": "SiHBr3 + BH3 → SiH2Br2 + BH2Br", "ωB97M-V": -2.3, "PW6B95-D3(BJ)": -5.0, "PBE0-D3(BJ)": -5.8, "r²SCAN-D4": -6.1}, {"member": "SiHBr3 + H2 → SiH2Br2 + HBr", "ωB97M-V": 73.3, "PW6B95-D3(BJ)": 76.1, "PBE0-D3(BJ)": 74.2, "r²SCAN-D4": 78.8}, {"member": "SiHBr3 + SiH4 → SiH2Br2 + SiH3Br", "ωB97M-V": 2.1, "PW6B95-D3(BJ)": 2.8, "PBE0-D3(BJ)": 2.3, "r²SCAN-D4": 3.1}], "agreement": {"margin": 4.0, "all methods": {"on_each_member's_sign": {"agree": 2, "disagree": 0, "too_close_to_tell": 2}, "on_each_pair's_order": {"agree": 6, "disagree": 0}}, "PW6B95-D3(BJ) against ωB97M-V": {"on_each_member's_sign": {"agree": 2, "disagree": 0, "too_close_to_tell": 2}, "on_each_pair's_order": {"agree": 6, "disagree": 0}, "mean_difference": 0.125, "mean_absolute_difference_as_percent_of_the_mean_size": 4.2, "mean_absolute_difference_in_changes_between_members_as_percent_of_their_mean_size": 3.9}, "PBE0-D3(BJ) against ωB97M-V": {"on_each_member's_sign": {"agree": 2, "disagree": 0, "too_close_to_tell": 2}, "on_each_pair's_order": {"agree": 6, "disagree": 0}, "mean_difference": -0.55, "mean_absolute_difference_as_percent_of_the_mean_size": 3.1, "mean_absolute_difference_in_changes_between_members_as_percent_of_their_mean_size": 2.9}, "r²SCAN-D4 against ωB97M-V": {"on_each_member's_sign": {"agree": 2, "disagree": 0, "too_close_to_tell": 2}, "on_each_pair's_order": {"agree": 6, "disagree": 0}, "mean_difference": 0.025, "mean_absolute_difference_as_percent_of_the_mean_size": 8.4, "mean_absolute_difference_in_changes_between_members_as_percent_of_their_mean_size": 7.0}}}, {"quantity": "the enthalpy of the fastest path's highest saddle over the free reactants at 298 K, in kJ/mol", "methods_and_checks": ["Single points in def2-TZVPD in PySCF, on ωB97X-D3(BJ) structures (or in a few cases ωB97X-V's) that the learned potential OrbMol-v2 proposed, with harmonic thermal terms. Each is one reaction of free molecules in the gas, which was listed by rule, and the pair may react faster in another way. Against measurements on small molecules, ωB97M-V missed three of our five marks. Its reaction enthalpies are off by 7 kJ/mol on average (8%) in 27 cases with no transition metal, which passed, and by 20 (24%) in 14 with one, which missed. Its 16 rates of abstraction are off threefold on average, which passed. Its 12 other rates are off twentyfold, and their changes between like cases by 106%, which missed. The worst are its only two of transition metals: Ti(NMe2)4 with NH3 is ten million times too slow, for no known reason, and Fe(CO)4 with H2, which changes spin, 20,000 times too fast. Its 20 activation energies are off by 7 kJ/mol (42%), which missed. In that order CCSD(T), which lacks that Ti case, is off by 6%, 16%, elevenfold, eightfold and 21%. Four more cases have no calculated rate. Nearly all the rates are of silanes and germanes, and none is of Mo, W, Ru, Rh or Ir, nor of an exchange between centres, a silylation, an addition to an oxo or a transfer of O."], "members": [{"member": "SiHBr3 + AlH3 → SiH2Br2 + AlH2Br", "note": "Its own record has doubts.", "ωB97M-V": 7.0, "PW6B95-D3(BJ)": -6.1, "PBE0-D3(BJ)": -8.2, "r²SCAN-D4": -7.1}, {"member": "SiHBr3 + BH3 → SiH2Br2 + BH2Br", "ωB97M-V": 47.4, "PW6B95-D3(BJ)": 31.6, "PBE0-D3(BJ)": 25.0, "r²SCAN-D4": 31.6}, {"member": "SiHBr3 + H2 → SiH2Br2 + HBr", "ωB97M-V": 226.8, "PW6B95-D3(BJ)": 217.9, "PBE0-D3(BJ)": 205.4, "r²SCAN-D4": 207.6}, {"member": "SiHBr3 + SiH4 → SiH2Br2 + SiH3Br", "ωB97M-V": 184.4, "PW6B95-D3(BJ)": 171.5, "PBE0-D3(BJ)": 167.1, "r²SCAN-D4": 173.2}], "agreement": {"margin": 4.0, "all methods": {"on_each_member's_sign": {"agree": 3, "disagree": 1}, "on_each_pair's_order": {"agree": 6, "disagree": 0}}, "PW6B95-D3(BJ) against ωB97M-V": {"on_each_member's_sign": {"agree": 3, "disagree": 1}, "on_each_pair's_order": {"agree": 6, "disagree": 0}, "mean_difference": -12.7, "mean_absolute_difference_as_percent_of_the_mean_size": 10.9, "mean_absolute_difference_in_changes_between_members_as_percent_of_their_mean_size": 2.6}, "PBE0-D3(BJ) against ωB97M-V": {"on_each_member's_sign": {"agree": 3, "disagree": 1}, "on_each_pair's_order": {"agree": 6, "disagree": 0}, "mean_difference": -19.1, "mean_absolute_difference_as_percent_of_the_mean_size": 16.4, "mean_absolute_difference_in_changes_between_members_as_percent_of_their_mean_size": 3.2}, "r²SCAN-D4 against ωB97M-V": {"on_each_member's_sign": {"agree": 3, "disagree": 1}, "on_each_pair's_order": {"agree": 6, "disagree": 0}, "mean_difference": -15.1, "mean_absolute_difference_as_percent_of_the_mean_size": 13.0, "mean_absolute_difference_in_changes_between_members_as_percent_of_their_mean_size": 3.2}}}]}